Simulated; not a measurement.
{"formula": "NaMgIrH6", "space_group": "P-43m", "property": "Bader charges", "method": {"name": "r²SCAN, with Bader's analysis of the density", "program": "our DFT code", "known_error": "In our tests on over 100 crystals, our DFT code's and VASP's mean charges of an element differed by 0.01 e in the median, and by about 0.3 e at most, in perchlorates, where our DFT code's match a calculation with all the electrons."}, "notes": ["A Bader charge is not an oxidation state: in a salt it's usually smaller, and in an alloy it also counts how the atoms share the space.", "Our own script averages the atoms' charges, and gives any maximum of the density on a bond between two like atoms of a non-metal or metalloid to those atoms.", "The values leave out spin–orbit coupling.", "The remaining notes are on the crystal's structure and ground state.", "The gap in r²SCAN is typically 20 to 30% too narrow, by our tests.", "With spin–orbit coupling a gap in r²SCAN is usually too narrow, so it needn't be nearer the real one than the gap without."], "structure": {"cell": {"a": 6.877}, "sites": [["Na", "1a", 0, 0, 0], ["Na", "3d", 0.5, 0, 0], ["Mg", "1b", 0.5, 0.5, 0.5], ["Mg", "3c", 0, 0.5, 0.5], ["Ir", "4e", 0.2673, 0.2673, 0.2673], ["H", "12i", 0.2594, 0.2594, 0.5063], ["H", "12i", 0.2637, 0.2637, 0.0252]], "relaxed_in": "r²SCAN", "starting_structure": "a guess, made by putting other elements into another crystal's structure, and relaxing or resizing it with learned potentials"}, "values": {"mean_charges_e": {"Na": 0.86, "Mg": 1.72, "Ir": -0.28, "H": -0.38}, "mean_basin_volumes_Å3": {"Na": 8.5, "Mg": 5.9, "Ir": 20.4, "H": 7.8}}, "ground_state": {"method": "r²SCAN", "program": "our DFT code", "energy_above_hull_meV_per_atom": 0, "magnetic_order": "none"}, "run_times": {"this_property": ["Our DFT code, r²SCAN single point with Bader charges (36 atoms, 128 k-points): 17 s on 4 vCPUs (AMD EPYC)."]}}